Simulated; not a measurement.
{"formula": "La4PtAg3", "space_group": "Pmm2", "property": "plasma frequency and Fermi velocity", "method": {"name": "r²SCAN", "program": "The DFT code and BoltzTraP2 26.3.1", "known_error": "In our tests on 28 metals, its plasma frequencies missed the measured ones by 13% in the median and were mostly too high, most of all in the magnets Fe and FeSn, at 1.7 and 2.6 times the measured."}, "notes": ["BoltzTraP2 interpolated the bands from 420 irreducible k-points. The sums over the Fermi surface are at 300 K, without spin–orbit coupling. The plasma frequency is Drude's, unscreened. All electrons are taken to have one mean free path λ, which isn't calculated. Correlations that make electrons heavier are left out."], "structure": {"cell": {"a": 4.03, "b": 4.862, "c": 11.382}, "sites": [["La", "1a", 0, 0, 0], ["La", "1b", 0, 0.5, 0.2909], ["La", "1c", 0.5, 0, 0.5305], ["La", "1d", 0.5, 0.5, 0.7877], ["Pt", "1a", 0, 0, 0.7383], ["Ag", "1b", 0, 0.5, 0.5724], ["Ag", "1c", 0.5, 0, 0.2271], ["Ag", "1d", 0.5, 0.5, 0.0719]], "relaxed_in": "r²SCAN", "starting_structure": "a guess, made by putting other elements into a known structure and scaling its cell"}, "values": {"plasma_frequency_eV": 3.25, "rms_fermi_velocity_1e5_m_per_s": 3.52, "resistivity_times_mean_free_path_1e-16_ohm_m2": 17.5, "lowest_plasma_frequency_eV": 2.85, "highest_plasma_frequency_eV": 3.57, "resistivity_times_mean_free_path_along_best_axis_1e-16_ohm_m2": 14.9, "resistivity_times_mean_free_path_along_worst_axis_1e-16_ohm_m2": 20.9}, "ground_state": {"method": "r²SCAN", "program": "dft", "energy_above_hull_meV_per_atom": 19, "magnetic_order": "none"}, "notes_on_the_results": {"notes": ["The plasma frequency is 3.57 eV along b, 3.29 along a and 2.85 along c, with a root mean square of 3.25. On their own k-mesh, these sums have 0.91 states per eV and atom at the Fermi level.", "The resistivity times λ is 14.9 × 10⁻¹⁶ Ω m² along b, 17.6 along a and 20.9 along c, with a harmonic mean of 17.5."]}, "run_times": {"this_property": ["r²SCAN single point with band energies (8 atoms, 210 k-points, bands at 72 k-points): 59 s on 4 vCPUs (Intel Xeon).", "r²SCAN single point with band energies, 4 runs (8 atoms, 210 k-points): from 11 s (bands at 177 k-points) to 32 s (bands at 320 k-points) on 16 vCPUs (AMD EPYC), summing to 85 s.", "BoltzTraP2, band interpolation and Boltzmann transport, 3 runs (8 atoms, 8 bands): from 3 s (72 irreducible k-points) to 4 s (420 irreducible k-points) on 4 vCPUs (AMD EPYC), summing to 11 s.", "Together these used 27 vCPU-minutes."]}}